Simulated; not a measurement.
{"series": "Reactions of NiCl2 in the gas: oxidative addition", "what_changes": "the other molecule", "about": "These values are gathered from the members' own records, and the series may have further members that aren't given here. A pair of members is compared in the methods that have both. The methods disagree on it if two put it in opposite orders, each by more than any stated margin, and it's otherwise too close to tell if one is within that margin. Signs are counted likewise. A percentage is null where the mean size is within the margin. Agreement between methods doesn't show that they're right.", "quantities": [{"quantity": "the reaction's enthalpy at 298 K, in kJ/mol", "methods_and_checks": ["Single points in def2-TZVPD in PySCF, on ωB97X-D3(BJ) structures (or in a few cases ωB97X-V's) that the learned potential OrbMol-v2 proposed, with harmonic thermal terms. Each is one reaction of free molecules in the gas, which was listed by rule, and the pair may react faster in another way. Against measurements on small molecules, ωB97M-V missed three of our five marks. Its reaction enthalpies are off by 7 kJ/mol on average (8%) in 27 cases with no transition metal, which passed, and by 20 (24%) in 14 with one, which missed. Its 16 rates of abstraction are off threefold on average, which passed. Its 12 other rates are off twentyfold, and their changes between like cases by 106%, which missed. The worst are its only two of transition metals: Ti(NMe2)4 with NH3 is ten million times too slow, for no known reason, and Fe(CO)4 with H2, which changes spin, 20,000 times too fast. Its 20 activation energies are off by 7 kJ/mol (42%), which missed. In that order CCSD(T), which lacks that Ti case, is off by 6%, 16%, elevenfold, eightfold and 21%. Four more cases have no calculated rate. Nearly all the rates are of silanes and germanes, and none is of Mo, W, Ru, Rh or Ir, nor of an exchange between centres, a silylation, an addition to an oxo or a transfer of O."], "members": [{"member": "NiCl2 + CH3CH2I → Ni(C2H5)Cl2I (NiCl2 as a triplet) (Ni(C2H5)Cl2I as a triplet)", "note": "Its own record has doubts.", "ωB97M-V": 92.0, "PW6B95-D3(BJ)": 73.6, "PBE0-D3(BJ)": 74.1, "r²SCAN-D4": 34.3}, {"member": "NiCl2 + CH4 → NiH(CH3)Cl2 (NiCl2 as a triplet)", "note": "Its own record has doubts.", "ωB97M-V": 185.0, "PW6B95-D3(BJ)": 184.0, "PBE0-D3(BJ)": 176.5, "r²SCAN-D4": 111.8}, {"member": "NiCl2 + Cl2 → NiCl4 (NiCl2 as a triplet)", "note": "Its own record has doubts.", "ωB97M-V": 59.7, "PW6B95-D3(BJ)": 33.3, "PBE0-D3(BJ)": 31.8, "r²SCAN-D4": 3.2}, {"member": "NiCl2 + GeH4 → NiH(GeH3)Cl2 (NiCl2 as a triplet)", "note": "Its own record has doubts.", "ωB97M-V": 160.8, "PW6B95-D3(BJ)": 144.7, "PBE0-D3(BJ)": 137.1, "r²SCAN-D4": 105.4}, {"member": "NiCl2 + H2O → NiH(OH)Cl2 (NiCl2 as a triplet)", "note": "Its own record has doubts.", "ωB97M-V": 285.7, "PW6B95-D3(BJ)": 271.3, "PBE0-D3(BJ)": 269.1, "r²SCAN-D4": 207.7}, {"member": "NiCl2 + H2S → NiH(SH)Cl2 (NiCl2 as a triplet)", "note": "Its own record has doubts.", "ωB97M-V": 186.8, "PW6B95-D3(BJ)": 172.4, "PBE0-D3(BJ)": 164.9, "r²SCAN-D4": 126.7}, {"member": "NiCl2 + HBr → NiHBrCl2 (NiCl2 as a triplet)", "note": "Its own record has doubts.", "ωB97M-V": 181.3, "PW6B95-D3(BJ)": 165.7, "PBE0-D3(BJ)": 163.3, "r²SCAN-D4": 129.3}, {"member": "NiCl2 + HCl → NiHCl3 (NiCl2 as a triplet) (NiHCl3 as a triplet)", "note": "Its own record has doubts.", "ωB97M-V": 228.2, "PW6B95-D3(BJ)": 209.3, "PBE0-D3(BJ)": 206.7, "r²SCAN-D4": 167.2}, {"member": "NiCl2 + HI → NiHCl2I (NiCl2 as a triplet)", "note": "Its own record has doubts.", "ωB97M-V": 134.5, "PW6B95-D3(BJ)": 122.4, "PBE0-D3(BJ)": 119.7, "r²SCAN-D4": 87.0}, {"member": "NiCl2 + N2H4 → Ni(NH2)2Cl2 (NiCl2 as a triplet)", "note": "Its own record has doubts.", "ωB97M-V": 52.2, "PW6B95-D3(BJ)": 39.6, "PBE0-D3(BJ)": 32.9, "r²SCAN-D4": -57.2}, {"member": "NiCl2 + NH3 → NiH(NH2)Cl2 (NiCl2 as a triplet)", "note": "Its own record has doubts.", "ωB97M-V": 213.6, "PW6B95-D3(BJ)": 206.3, "PBE0-D3(BJ)": 198.0, "r²SCAN-D4": 123.5}, {"member": "NiCl2 + Si2H6 → Ni(SiH3)2Cl2 (NiCl2 as a triplet)", "note": "Its own record has doubts.", "ωB97M-V": -19.7, "PW6B95-D3(BJ)": -20.3, "PBE0-D3(BJ)": -15.9, "r²SCAN-D4": -65.9}], "agreement": {"margin": 4.0, "all methods": {"on_each_member's_sign": {"agree": 10, "disagree": 1, "too_close_to_tell": 1}, "on_each_pair's_order": {"agree": 59, "disagree": 4, "too_close_to_tell": 3}}, "PW6B95-D3(BJ) against ωB97M-V": {"on_each_member's_sign": {"agree": 12, "disagree": 0}, "on_each_pair's_order": {"agree": 62, "disagree": 1, "too_close_to_tell": 3}, "mean_difference": -13.2, "mean_absolute_difference_as_percent_of_the_mean_size": 8.8, "mean_absolute_difference_in_changes_between_members_as_percent_of_their_mean_size": 8.3}, "PBE0-D3(BJ) against ωB97M-V": {"on_each_member's_sign": {"agree": 12, "disagree": 0}, "on_each_pair's_order": {"agree": 62, "disagree": 0, "too_close_to_tell": 4}, "mean_difference": -16.8, "mean_absolute_difference_as_percent_of_the_mean_size": 11.6, "mean_absolute_difference_in_changes_between_members_as_percent_of_their_mean_size": 8.6}, "r²SCAN-D4 against ωB97M-V": {"on_each_member's_sign": {"agree": 10, "disagree": 1, "too_close_to_tell": 1}, "on_each_pair's_order": {"agree": 61, "disagree": 1, "too_close_to_tell": 4}, "mean_difference": -65.6, "mean_absolute_difference_as_percent_of_the_mean_size": 43.7, "mean_absolute_difference_in_changes_between_members_as_percent_of_their_mean_size": 20.5}}}, {"quantity": "the enthalpy of the fastest path's highest saddle over the free reactants at 298 K, in kJ/mol", "methods_and_checks": ["Single points in def2-TZVPD in PySCF, on ωB97X-D3(BJ) structures (or in a few cases ωB97X-V's) that the learned potential OrbMol-v2 proposed, with harmonic thermal terms. Each is one reaction of free molecules in the gas, which was listed by rule, and the pair may react faster in another way. Against measurements on small molecules, ωB97M-V missed three of our five marks. Its reaction enthalpies are off by 7 kJ/mol on average (8%) in 27 cases with no transition metal, which passed, and by 20 (24%) in 14 with one, which missed. Its 16 rates of abstraction are off threefold on average, which passed. Its 12 other rates are off twentyfold, and their changes between like cases by 106%, which missed. The worst are its only two of transition metals: Ti(NMe2)4 with NH3 is ten million times too slow, for no known reason, and Fe(CO)4 with H2, which changes spin, 20,000 times too fast. Its 20 activation energies are off by 7 kJ/mol (42%), which missed. In that order CCSD(T), which lacks that Ti case, is off by 6%, 16%, elevenfold, eightfold and 21%. Four more cases have no calculated rate. Nearly all the rates are of silanes and germanes, and none is of Mo, W, Ru, Rh or Ir, nor of an exchange between centres, a silylation, an addition to an oxo or a transfer of O."], "members": [{"member": "NiCl2 + CH3CH2I → Ni(C2H5)Cl2I (NiCl2 as a triplet) (Ni(C2H5)Cl2I as a triplet)", "note": "Its own record has doubts.", "ωB97M-V": 116.7, "PW6B95-D3(BJ)": 87.5, "PBE0-D3(BJ)": 84.5, "r²SCAN-D4": 24.8}, {"member": "NiCl2 + N2H4 → Ni(NH2)2Cl2 (NiCl2 as a triplet)", "note": "Its own record has doubts.", "ωB97M-V": 92.1, "PW6B95-D3(BJ)": 92.7, "PBE0-D3(BJ)": 82.4, "r²SCAN-D4": 39.8}, {"member": "NiCl2 + NH3 → NiH(NH2)Cl2 (NiCl2 as a triplet)", "note": "Its own record has doubts.", "ωB97M-V": 215.0, "PW6B95-D3(BJ)": 211.1, "PBE0-D3(BJ)": 204.4, "r²SCAN-D4": 131.8}], "agreement": {"margin": 4.0, "all methods": {"on_each_member's_sign": {"agree": 3, "disagree": 0}, "on_each_pair's_order": {"agree": 2, "disagree": 1}}, "PW6B95-D3(BJ) against ωB97M-V": {"on_each_member's_sign": {"agree": 3, "disagree": 0}, "on_each_pair's_order": {"agree": 2, "disagree": 1}, "mean_difference": -10.8, "mean_absolute_difference_as_percent_of_the_mean_size": 8.0, "mean_absolute_difference_in_changes_between_members_as_percent_of_their_mean_size": 24.2}, "PBE0-D3(BJ) against ωB97M-V": {"on_each_member's_sign": {"agree": 3, "disagree": 0}, "on_each_pair's_order": {"agree": 2, "disagree": 0, "too_close_to_tell": 1}, "mean_difference": -17.5, "mean_absolute_difference_as_percent_of_the_mean_size": 12.4, "mean_absolute_difference_in_changes_between_members_as_percent_of_their_mean_size": 18.3}, "r²SCAN-D4 against ωB97M-V": {"on_each_member's_sign": {"agree": 3, "disagree": 0}, "on_each_pair's_order": {"agree": 2, "disagree": 1}, "mean_difference": -75.8, "mean_absolute_difference_as_percent_of_the_mean_size": 53.7, "mean_absolute_difference_in_changes_between_members_as_percent_of_their_mean_size": 32.2}}}]}